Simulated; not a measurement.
{"formula": "Ga4Se3", "space_group": "Pnnm", "property": "band gap", "method": {"name": "HSE06, without phonons or spin–orbit coupling, but for the values that name the coupling", "program": "dft", "known_error": "In our tests on 150 semiconductors to which it gave 1 to 4 eV, HSE06 missed the measured gap by 0.3 eV on average, and was up to about 1 eV too narrow in ionic ones."}, "structure": {"cell": {"a": 11.469, "b": 14.888, "c": 3.829}, "sites": [["Ga", "4g", 0.0429, 0.1982, 0], ["Ga", "4g", 0.1144, 0.4342, 0], ["Ga", "4g", 0.149, 0.056, 0], ["Ga", "4g", 0.1441, 0.7175, 0], ["Se", "4g", 0.3491, 0.4528, 0], ["Se", "4g", 0.3573, 0.1103, 0], ["Se", "4g", 0.3455, 0.7787, 0]], "relaxed_in": "r²SCAN", "starting_structure": "a guess, made by putting other elements into another crystal's structure, and relaxing or resizing it with learned potentials"}, "values": {"band_gap_eV": 1.21, "gap_type": "direct", "valence_top_at": "Γ", "conduction_bottom_at": "Γ", "least_direct_gap_eV": 1.21, "band_gap_with_spin_orbit_eV": 1.2}, "ground_state": {"method": "r²SCAN", "program": "dft", "energy_above_hull_meV_per_atom": 110, "band_gap_eV": 0.95, "magnetic_order": "none"}, "notes_on_the_results": {"notes": ["The gap with spin–orbit coupling is HSE06's, less the 0.01 eV that the coupling takes from the gap in r²SCAN on this structure."]}, "run_times": {"this_property": ["HSE06 single point with band energies (28 atoms, 24 k-points, bands at 7 k-points): 66 s on 32 vCPUs (AMD EPYC).", "r²SCAN+SOC single point with band energies (28 atoms, 24 k-points, with a search for the band edges over many further k-points): 92 s on 16 vCPUs (Intel Xeon).", "Together these used 60 vCPU-minutes.", "Of these, the runs added for a study of the band edges with spin–orbit coupling (methods run: r²SCAN+SOC) used 25 vCPU-minutes.", "A calculation may also rest on runs that weren't added for it."]}}